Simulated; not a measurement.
{"series": "Thermal ALD from Rh(acac)(CO)2 and O2 and then H2", "what_changes": "the film or its face", "about": "These values are gathered from the members' own records, and the series may have further members that aren't given here. A pair of members is compared in the methods that have both. The methods disagree on it if two put it in opposite orders, each by more than any stated margin, and it's otherwise too close to tell if one is within that margin. Signs are counted likewise. A percentage is null where the mean size is within the margin. Agreement between methods doesn't show that they're right.", "quantities": [{"quantity": "the lowest temperature at which the film grows, limited or not, in K", "methods_and_checks": ["Our own mean-field simulations of thermal ALD on one face of the film, every 25 °C from 50 to 650 °C, with rate constants from plane-wave DFT: rev-vdW-DF2's structures and vibrations, and each functional's single points. Doses are 10 Pa of the precursor for 2 s and 100 Pa of each co-reactant for 10 s. optB88-vdW is close kin to rev-vdW-DF2, and RPBE has no dispersion, which can give a molecule a false barrier to landing. The model has only the film's own surface and buries free carbon only where a quantity says so, so it can miss the decomposition that ends a real window. It assumes that by-products never return, so that an uphill cycle can run, that a dose of Si or B limits itself, and that just one layer of a compound film can react in a cycle, and mixes freely. It also assumes that H and a co-reactant's own species don't crowd the precursor's, though in DFT's layers they do. Many windows rest on that, so a note gives rev-vdW-DF2's value with shared crowding where it differs. Each cycle has its own list of steps, whose choice can change a carbon-bearing precursor's growth hundreds of times, and decide whether there is any. A full layer can jam, since a step's products need their whole size in it, which can give a false lack of growth. Growth counts as the film's where it's near its composition, the precursor doesn't go on depositing with its residues, and no one foreign solid stays favoured, with over one atom a nm² of its foreign elements on the face, through all the doses (in unlimited growth, the precursor's) of the last cycle, or of most of the last ones where they swing. One usually is after some dose, so a real film may be impure. Growth doesn't count as self-limited where a longer dose of the precursor, or of a co-reactant with Al or Zn, was found to raise the deposit steeply, to several layers. All four functionals put every checked deposition from a halide, a carbonyl or RuO4 too far uphill, by about half of its enthalpy's mean size, so a lack of growth, or etching, may be false even where they agree. This model missed our pass mark against published processes (70% of each outcome right, and temperatures within 50 K, better than guessing their median and 75% in order). So did an earlier version, whose cases guided its changes. It ran at its own doses, on flat faces, and is fitted to no case, but wasn't built blind to any. Growth counted, self-limited or not, at any temperature that the paper tried, unless one foreign solid stayed favoured. The figures are rev-vdW-DF2's. Its new cases are too few for a pass. Of 6 processes that grew the metal, it grew it in 3, but all of those are just old cases with one more dose. In 6 that grew an oxide or a nitride, it grew no metal, but nothing else either. For 7 precursors, its temperatures of decomposition were a mean 219 K from the published ones (42% of the absolute temperature; +162 K with its sign), or 120 K (23%; +40 K) if their carbon can become graphite, against 85 K for guessing their median. Many of the published ones are only upper bounds, and one is disputed. On the old cases, which are no test of the changes, it grew the metal in 19 of the 24 that did (RPBE in 4, and rev-vdW-DF2 in 2 if every adsorbate crowds every other), and wrongly in 3 of the 11 that didn't. It was off by 78 K (16%; +58 K) in 18 lowest reported temperatures of growth, against 47 K for guessing, and by 267 K (50%; +255 K) in 8 of decomposition, or 126 K (24%; +37 K) with graphite, against 86 K. Temperatures outside 50 to 650 °C count as those ends, and without graphite 9 of the 15 precursors didn't decompose below 650 °C. Most of the processes that grew the metal burn the ligands of Ru, Rh or Ir, and none confirms the model's growth from a chloride, or of a silicide or an aluminide. The model also missed our pass mark on published processes for Co, Cu, Ni, Pt, W and four nitrides, with no silicide or aluminide among them. They were listed beforehand, but the model was then changed after runs on closely related cycles, and a few weren't calculated. In rev-vdW-DF2 it grew the metal in 13 of 15 that did (7 if every adsorbate crowds every other, and 4 in RPBE), though two of those were only a Cu precursor's own decomposition. The count stayed at 13 until more of nitrogen's steps were added, which made it 14, but that came after these results had been seen, so the gain is no test. It grew the metal in just 2 of 12 more that had been set aside as poorer tests. It grew a conducting nitride in 2 of 10 that did, and only from 450 °C. Of 28 that gave an oxide, another nitride or nothing, it wrongly grew the conductor in 11 (4 with that crowding), and nothing in 14. With O₂ or O₃ as the only co-reactant, all 12 processes of Co, Cu, Ni and W really gave oxides, but it gave the metal in 7. It was off by a mean 122 K (23% of the absolute temperature; +89 K with its sign) in 11 lowest reported temperatures of growth, most of all on the nitrides, against 79 K for guessing their median. In 11 temperatures of decomposition, many only bounds and none on Cu or Ni, it was off by 264 K (51%; +264 K), or 135 K (26%; +84 K) with graphite, against 66 K. Those figures count as 650 °C the 2 that didn't grow below that, and the 7 that didn't decompose (1 with graphite)."], "members": [{"member": "Rh(100)", "note": "Perhaps lower in rev-vdW-DF2. With shared crowding, 448 K. At 225 °C rev-vdW-DF2 favours solid C after Rh(acac)(CO)2, by 0.73 eV an atom; and RhO2 after O2, by 0.50 eV an atom. The model keeps such atoms on top, for another dose to remove, so a real film may be less pure, or that solid. The precursor's carbon has no sink in the model's main runs, so any that stays shuts the face, and limits the growth by assumption. A lack of deposition by the precursor alone, or a window's upper end, is therefore no sign that it's stable. In the other limit, if its carbon can also become graphite with no barrier, which may be too easy, the precursor alone first goes on depositing at 125 °C in rev-vdW-DF2. Only bare C atoms and chains become graphite, so any other fragments can jam the face, and delay that by over 100 K. RhO2 leaves as fast as its vapour pressure in the model allows at 350 to 425 °C in RPBE. That rate is an upper bound, and the pressure can be several powers of ten off, so any etching, onset or end of growth there is unsure. At 75 °C in optB88-vdW the cycles don't settle, but swing, and their mean is given. Such swings need the model's uniform layer, and may not be real. Up to 400 °C the film is etched as RhO2 in only some functionals (400 °C in RPBE), so that may be their error. At 400 °C that gas's vapour pressure is about 1e-16 Pa in rev-vdW-DF2, 1e-21 Pa in r²SCAN+rVV10, 1e-17 Pa in optB88-vdW and 1e-4 Pa in RPBE. Near or below the simulated amounts of C* and O*, DFT's layers rebuild the face or react, so their saturation is unsure, and a real face may go on reacting.", "rev-vdW-DF2": 323.0, "r²SCAN+rVV10": 348.0, "optB88-vdW": 348.0, "RPBE": 348.0}, {"member": "Rh(111)", "note": "With shared crowding, 473 K. The cycles already deposit from 323 K in rev-vdW-DF2 (solid C), 348 K in optB88-vdW (solid C) and 448 K in RPBE (solid C), and only the favouring of that solid keeps this from counting. How much of it would form wasn't calculated. The model keeps such atoms on top, for another dose to remove, so a real film may be less pure, or that solid. The precursor's carbon has no sink in the model's main runs, so any that stays shuts the face, and limits the growth by assumption. A lack of deposition by the precursor alone, or a window's upper end, is therefore no sign that it's stable. In the other limit, if its carbon can also become graphite with no barrier, which may be too easy, the precursor alone first goes on depositing at 150 °C in rev-vdW-DF2. Only bare C atoms and chains become graphite, so any other fragments can jam the face, and delay that by over 100 K. RhO2 leaves as fast as its vapour pressure in the model allows at 350 to 400 °C in RPBE. That rate is an upper bound, and the pressure can be several powers of ten off, so any etching, onset or end of growth there is unsure. Up to 400 °C the film is etched as RhO2 in only some functionals (400 °C in RPBE), so that may be their error. At 400 °C that gas's vapour pressure is about 1e-16 Pa in rev-vdW-DF2, 1e-21 Pa in r²SCAN+rVV10, 1e-17 Pa in optB88-vdW and 1e-4 Pa in RPBE.", "rev-vdW-DF2": 373.0, "r²SCAN+rVV10": 373.0, "optB88-vdW": 373.0, "RPBE": 498.0}, {"member": "Rh(211)", "note": "With shared crowding, 373 K. The cycles already deposit from 323 K in r²SCAN+rVV10 (solid C) and 373 K in RPBE (solid C), and only the favouring of that solid keeps this from counting. How much of it would form wasn't calculated. The model keeps such atoms on top, for another dose to remove, so a real film may be less pure, or that solid. In the model all sites are alike, and each fragment and top has the best place that was found, so on this face every site can act as the step's edge, and the terraces have no paths of their own. As the precursor lands, a ligand already lets go of much of its hold on the metal, so its binding includes that, and its first barriers aren't those of the whole molecule. Whether a search finds such a form is partly chance, and can make similar precursors' binding differ by over 2 eV. The precursor's carbon has no sink in the model's main runs, so any that stays shuts the face, and limits the growth by assumption. A lack of deposition by the precursor alone, or a window's upper end, is therefore no sign that it's stable. In the other limit, if its carbon can also become graphite with no barrier, which may be too easy, the precursor alone first goes on depositing at 125 °C in rev-vdW-DF2. Only bare C atoms and chains become graphite, so any other fragments can jam the face, and delay that by over 100 K. RhO2 leaves as fast as its vapour pressure in the model allows at 350 to 425 °C in RPBE. That rate is an upper bound, and the pressure can be several powers of ten off, so any etching, onset or end of growth there is unsure. At 125 °C in r²SCAN+rVV10; 50 °C in RPBE the cycles don't settle, but swing, and their mean is given. Such swings need the model's uniform layer, and may not be real. Near or below the simulated amounts of C* and O*, DFT's layers rebuild the face or react, so their saturation is unsure, and a real face may go on reacting.", "rev-vdW-DF2": 348.0, "r²SCAN+rVV10": 373.0, "optB88-vdW": 348.0, "RPBE": 398.0}], "agreement": {"margin": 25.0, "all methods but RPBE": {"on_each_member's_sign": {"agree": 3, "disagree": 0}, "on_each_pair's_order": {"agree": 0, "disagree": 0, "too_close_to_tell": 3}}, "all methods": {"on_each_member's_sign": {"agree": 3, "disagree": 0}, "on_each_pair's_order": {"agree": 0, "disagree": 0, "too_close_to_tell": 3}}, "r²SCAN+rVV10 against rev-vdW-DF2": {"on_each_member's_sign": {"agree": 3, "disagree": 0}, "on_each_pair's_order": {"agree": 0, "disagree": 0, "too_close_to_tell": 3}, "mean_difference": 16.7, "mean_absolute_difference_as_percent_of_the_mean_size": 4.8, "mean_absolute_difference_in_changes_between_members_as_percent_of_their_mean_size": 50.0}, "optB88-vdW against rev-vdW-DF2": {"on_each_member's_sign": {"agree": 3, "disagree": 0}, "on_each_pair's_order": {"agree": 0, "disagree": 0, "too_close_to_tell": 3}, "mean_difference": 8.33, "mean_absolute_difference_as_percent_of_the_mean_size": 2.4, "mean_absolute_difference_in_changes_between_members_as_percent_of_their_mean_size": 50.0}, "RPBE against rev-vdW-DF2": {"on_each_member's_sign": {"agree": 3, "disagree": 0}, "on_each_pair's_order": {"agree": 1, "disagree": 0, "too_close_to_tell": 2}, "mean_difference": 66.7, "mean_absolute_difference_as_percent_of_the_mean_size": 19.2}}}, {"quantity": "the lowest temperature at which one dose of the precursor by itself leaves a C atom a nm² in broken ligands, in K", "methods_and_checks": ["Our own mean-field simulations of thermal ALD on one face of the film, every 25 °C from 50 to 650 °C, with rate constants from plane-wave DFT: rev-vdW-DF2's structures and vibrations, and each functional's single points. Doses are 10 Pa of the precursor for 2 s and 100 Pa of each co-reactant for 10 s. optB88-vdW is close kin to rev-vdW-DF2, and RPBE has no dispersion, which can give a molecule a false barrier to landing. The model has only the film's own surface and buries free carbon only where a quantity says so, so it can miss the decomposition that ends a real window. It assumes that by-products never return, so that an uphill cycle can run, that a dose of Si or B limits itself, and that just one layer of a compound film can react in a cycle, and mixes freely. It also assumes that H and a co-reactant's own species don't crowd the precursor's, though in DFT's layers they do. Many windows rest on that, so a note gives rev-vdW-DF2's value with shared crowding where it differs. Each cycle has its own list of steps, whose choice can change a carbon-bearing precursor's growth hundreds of times, and decide whether there is any. A full layer can jam, since a step's products need their whole size in it, which can give a false lack of growth. Growth counts as the film's where it's near its composition, the precursor doesn't go on depositing with its residues, and no one foreign solid stays favoured, with over one atom a nm² of its foreign elements on the face, through all the doses (in unlimited growth, the precursor's) of the last cycle, or of most of the last ones where they swing. One usually is after some dose, so a real film may be impure. Growth doesn't count as self-limited where a longer dose of the precursor, or of a co-reactant with Al or Zn, was found to raise the deposit steeply, to several layers. All four functionals put every checked deposition from a halide, a carbonyl or RuO4 too far uphill, by about half of its enthalpy's mean size, so a lack of growth, or etching, may be false even where they agree. This model missed our pass mark against published processes (70% of each outcome right, and temperatures within 50 K, better than guessing their median and 75% in order). So did an earlier version, whose cases guided its changes. It ran at its own doses, on flat faces, and is fitted to no case, but wasn't built blind to any. Growth counted, self-limited or not, at any temperature that the paper tried, unless one foreign solid stayed favoured. The figures are rev-vdW-DF2's. Its new cases are too few for a pass. Of 6 processes that grew the metal, it grew it in 3, but all of those are just old cases with one more dose. In 6 that grew an oxide or a nitride, it grew no metal, but nothing else either. For 7 precursors, its temperatures of decomposition were a mean 219 K from the published ones (42% of the absolute temperature; +162 K with its sign), or 120 K (23%; +40 K) if their carbon can become graphite, against 85 K for guessing their median. Many of the published ones are only upper bounds, and one is disputed. On the old cases, which are no test of the changes, it grew the metal in 19 of the 24 that did (RPBE in 4, and rev-vdW-DF2 in 2 if every adsorbate crowds every other), and wrongly in 3 of the 11 that didn't. It was off by 78 K (16%; +58 K) in 18 lowest reported temperatures of growth, against 47 K for guessing, and by 267 K (50%; +255 K) in 8 of decomposition, or 126 K (24%; +37 K) with graphite, against 86 K. Temperatures outside 50 to 650 °C count as those ends, and without graphite 9 of the 15 precursors didn't decompose below 650 °C. Most of the processes that grew the metal burn the ligands of Ru, Rh or Ir, and none confirms the model's growth from a chloride, or of a silicide or an aluminide. The model also missed our pass mark on published processes for Co, Cu, Ni, Pt, W and four nitrides, with no silicide or aluminide among them. They were listed beforehand, but the model was then changed after runs on closely related cycles, and a few weren't calculated. In rev-vdW-DF2 it grew the metal in 13 of 15 that did (7 if every adsorbate crowds every other, and 4 in RPBE), though two of those were only a Cu precursor's own decomposition. The count stayed at 13 until more of nitrogen's steps were added, which made it 14, but that came after these results had been seen, so the gain is no test. It grew the metal in just 2 of 12 more that had been set aside as poorer tests. It grew a conducting nitride in 2 of 10 that did, and only from 450 °C. Of 28 that gave an oxide, another nitride or nothing, it wrongly grew the conductor in 11 (4 with that crowding), and nothing in 14. With O₂ or O₃ as the only co-reactant, all 12 processes of Co, Cu, Ni and W really gave oxides, but it gave the metal in 7. It was off by a mean 122 K (23% of the absolute temperature; +89 K with its sign) in 11 lowest reported temperatures of growth, most of all on the nitrides, against 79 K for guessing their median. In 11 temperatures of decomposition, many only bounds and none on Cu or Ni, it was off by 264 K (51%; +264 K), or 135 K (26%; +84 K) with graphite, against 66 K. Those figures count as 650 °C the 2 that didn't grow below that, and the 7 that didn't decompose (1 with graphite)."], "members": [{"member": "Rh(100)", "note": "Perhaps lower in rev-vdW-DF2, r²SCAN+rVV10, optB88-vdW and RPBE. The precursor's carbon has no sink in the model's main runs, so any that stays shuts the face, and limits the growth by assumption. A lack of deposition by the precursor alone, or a window's upper end, is therefore no sign that it's stable. In the other limit, if its carbon can also become graphite with no barrier, which may be too easy, the precursor alone first goes on depositing at 125 °C in rev-vdW-DF2. Only bare C atoms and chains become graphite, so any other fragments can jam the face, and delay that by over 100 K. Near or below the simulated amounts of C* and O*, DFT's layers rebuild the face or react, so their saturation is unsure, and a real face may go on reacting.", "rev-vdW-DF2": 323.0, "r²SCAN+rVV10": 323.0, "optB88-vdW": 323.0, "RPBE": 323.0}, {"member": "Rh(111)", "note": "Perhaps lower in rev-vdW-DF2, r²SCAN+rVV10, optB88-vdW and RPBE. The precursor's carbon has no sink in the model's main runs, so any that stays shuts the face, and limits the growth by assumption. A lack of deposition by the precursor alone, or a window's upper end, is therefore no sign that it's stable. In the other limit, if its carbon can also become graphite with no barrier, which may be too easy, the precursor alone first goes on depositing at 150 °C in rev-vdW-DF2. Only bare C atoms and chains become graphite, so any other fragments can jam the face, and delay that by over 100 K.", "rev-vdW-DF2": 323.0, "r²SCAN+rVV10": 323.0, "optB88-vdW": 323.0, "RPBE": 323.0}, {"member": "Rh(211)", "note": "Perhaps lower in rev-vdW-DF2, r²SCAN+rVV10, optB88-vdW and RPBE. In the model all sites are alike, and each fragment and top has the best place that was found, so on this face every site can act as the step's edge, and the terraces have no paths of their own. As the precursor lands, a ligand already lets go of much of its hold on the metal, so its binding includes that, and its first barriers aren't those of the whole molecule. Whether a search finds such a form is partly chance, and can make similar precursors' binding differ by over 2 eV. The precursor's carbon has no sink in the model's main runs, so any that stays shuts the face, and limits the growth by assumption. A lack of deposition by the precursor alone, or a window's upper end, is therefore no sign that it's stable. In the other limit, if its carbon can also become graphite with no barrier, which may be too easy, the precursor alone first goes on depositing at 125 °C in rev-vdW-DF2. Only bare C atoms and chains become graphite, so any other fragments can jam the face, and delay that by over 100 K. Near or below the simulated amounts of C* and O*, DFT's layers rebuild the face or react, so their saturation is unsure, and a real face may go on reacting.", "rev-vdW-DF2": 323.0, "r²SCAN+rVV10": 323.0, "optB88-vdW": 323.0, "RPBE": 323.0}], "agreement": {"margin": 25.0, "all methods but RPBE": {"on_each_member's_sign": {"agree": 3, "disagree": 0}, "on_each_pair's_order": {"agree": 0, "disagree": 0, "too_close_to_tell": 3}}, "all methods": {"on_each_member's_sign": {"agree": 3, "disagree": 0}, "on_each_pair's_order": {"agree": 0, "disagree": 0, "too_close_to_tell": 3}}, "r²SCAN+rVV10 against rev-vdW-DF2": {"on_each_member's_sign": {"agree": 3, "disagree": 0}, "on_each_pair's_order": {"agree": 0, "disagree": 0, "too_close_to_tell": 3}, "mean_difference": 0.0, "mean_absolute_difference_as_percent_of_the_mean_size": 0.0, "mean_absolute_difference_in_changes_between_members_as_percent_of_their_mean_size": null}, "optB88-vdW against rev-vdW-DF2": {"on_each_member's_sign": {"agree": 3, "disagree": 0}, "on_each_pair's_order": {"agree": 0, "disagree": 0, "too_close_to_tell": 3}, "mean_difference": 0.0, "mean_absolute_difference_as_percent_of_the_mean_size": 0.0, "mean_absolute_difference_in_changes_between_members_as_percent_of_their_mean_size": null}, "RPBE against rev-vdW-DF2": {"on_each_member's_sign": {"agree": 3, "disagree": 0}, "on_each_pair's_order": {"agree": 0, "disagree": 0, "too_close_to_tell": 3}, "mean_difference": 0.0, "mean_absolute_difference_as_percent_of_the_mean_size": 0.0, "mean_absolute_difference_in_changes_between_members_as_percent_of_their_mean_size": null}}}, {"quantity": "the lowest temperature at which the precursor by itself goes on depositing if its carbon can also become graphite with no barrier, in K", "methods_and_checks": ["Our own mean-field simulations of thermal ALD on one face of the film, every 25 °C from 50 to 650 °C, with rate constants from plane-wave DFT: rev-vdW-DF2's structures and vibrations, and each functional's single points. Doses are 10 Pa of the precursor for 2 s and 100 Pa of each co-reactant for 10 s. optB88-vdW is close kin to rev-vdW-DF2, and RPBE has no dispersion, which can give a molecule a false barrier to landing. The model has only the film's own surface and buries free carbon only where a quantity says so, so it can miss the decomposition that ends a real window. It assumes that by-products never return, so that an uphill cycle can run, that a dose of Si or B limits itself, and that just one layer of a compound film can react in a cycle, and mixes freely. It also assumes that H and a co-reactant's own species don't crowd the precursor's, though in DFT's layers they do. Many windows rest on that, so a note gives rev-vdW-DF2's value with shared crowding where it differs. Each cycle has its own list of steps, whose choice can change a carbon-bearing precursor's growth hundreds of times, and decide whether there is any. A full layer can jam, since a step's products need their whole size in it, which can give a false lack of growth. Growth counts as the film's where it's near its composition, the precursor doesn't go on depositing with its residues, and no one foreign solid stays favoured, with over one atom a nm² of its foreign elements on the face, through all the doses (in unlimited growth, the precursor's) of the last cycle, or of most of the last ones where they swing. One usually is after some dose, so a real film may be impure. Growth doesn't count as self-limited where a longer dose of the precursor, or of a co-reactant with Al or Zn, was found to raise the deposit steeply, to several layers. All four functionals put every checked deposition from a halide, a carbonyl or RuO4 too far uphill, by about half of its enthalpy's mean size, so a lack of growth, or etching, may be false even where they agree. This model missed our pass mark against published processes (70% of each outcome right, and temperatures within 50 K, better than guessing their median and 75% in order). So did an earlier version, whose cases guided its changes. It ran at its own doses, on flat faces, and is fitted to no case, but wasn't built blind to any. Growth counted, self-limited or not, at any temperature that the paper tried, unless one foreign solid stayed favoured. The figures are rev-vdW-DF2's. Its new cases are too few for a pass. Of 6 processes that grew the metal, it grew it in 3, but all of those are just old cases with one more dose. In 6 that grew an oxide or a nitride, it grew no metal, but nothing else either. For 7 precursors, its temperatures of decomposition were a mean 219 K from the published ones (42% of the absolute temperature; +162 K with its sign), or 120 K (23%; +40 K) if their carbon can become graphite, against 85 K for guessing their median. Many of the published ones are only upper bounds, and one is disputed. On the old cases, which are no test of the changes, it grew the metal in 19 of the 24 that did (RPBE in 4, and rev-vdW-DF2 in 2 if every adsorbate crowds every other), and wrongly in 3 of the 11 that didn't. It was off by 78 K (16%; +58 K) in 18 lowest reported temperatures of growth, against 47 K for guessing, and by 267 K (50%; +255 K) in 8 of decomposition, or 126 K (24%; +37 K) with graphite, against 86 K. Temperatures outside 50 to 650 °C count as those ends, and without graphite 9 of the 15 precursors didn't decompose below 650 °C. Most of the processes that grew the metal burn the ligands of Ru, Rh or Ir, and none confirms the model's growth from a chloride, or of a silicide or an aluminide. The model also missed our pass mark on published processes for Co, Cu, Ni, Pt, W and four nitrides, with no silicide or aluminide among them. They were listed beforehand, but the model was then changed after runs on closely related cycles, and a few weren't calculated. In rev-vdW-DF2 it grew the metal in 13 of 15 that did (7 if every adsorbate crowds every other, and 4 in RPBE), though two of those were only a Cu precursor's own decomposition. The count stayed at 13 until more of nitrogen's steps were added, which made it 14, but that came after these results had been seen, so the gain is no test. It grew the metal in just 2 of 12 more that had been set aside as poorer tests. It grew a conducting nitride in 2 of 10 that did, and only from 450 °C. Of 28 that gave an oxide, another nitride or nothing, it wrongly grew the conductor in 11 (4 with that crowding), and nothing in 14. With O₂ or O₃ as the only co-reactant, all 12 processes of Co, Cu, Ni and W really gave oxides, but it gave the metal in 7. It was off by a mean 122 K (23% of the absolute temperature; +89 K with its sign) in 11 lowest reported temperatures of growth, most of all on the nitrides, against 79 K for guessing their median. In 11 temperatures of decomposition, many only bounds and none on Cu or Ni, it was off by 264 K (51%; +264 K), or 135 K (26%; +84 K) with graphite, against 66 K. Those figures count as 650 °C the 2 that didn't grow below that, and the 7 that didn't decompose (1 with graphite)."], "members": [{"member": "Rh(100)", "note": "The precursor's carbon has no sink in the model's main runs, so any that stays shuts the face, and limits the growth by assumption. A lack of deposition by the precursor alone, or a window's upper end, is therefore no sign that it's stable. In the other limit, if its carbon can also become graphite with no barrier, which may be too easy, the precursor alone first goes on depositing at 125 °C in rev-vdW-DF2. Only bare C atoms and chains become graphite, so any other fragments can jam the face, and delay that by over 100 K. Near or below the simulated amounts of C* and O*, DFT's layers rebuild the face or react, so their saturation is unsure, and a real face may go on reacting.", "rev-vdW-DF2": 398.0, "r²SCAN+rVV10": 448.0, "optB88-vdW": 448.0, "RPBE": 398.0}, {"member": "Rh(111)", "note": "The precursor's carbon has no sink in the model's main runs, so any that stays shuts the face, and limits the growth by assumption. A lack of deposition by the precursor alone, or a window's upper end, is therefore no sign that it's stable. In the other limit, if its carbon can also become graphite with no barrier, which may be too easy, the precursor alone first goes on depositing at 150 °C in rev-vdW-DF2. Only bare C atoms and chains become graphite, so any other fragments can jam the face, and delay that by over 100 K.", "rev-vdW-DF2": 423.0, "r²SCAN+rVV10": 448.0, "optB88-vdW": 423.0, "RPBE": 423.0}, {"member": "Rh(211)", "note": "In the model all sites are alike, and each fragment and top has the best place that was found, so on this face every site can act as the step's edge, and the terraces have no paths of their own. As the precursor lands, a ligand already lets go of much of its hold on the metal, so its binding includes that, and its first barriers aren't those of the whole molecule. Whether a search finds such a form is partly chance, and can make similar precursors' binding differ by over 2 eV. The precursor's carbon has no sink in the model's main runs, so any that stays shuts the face, and limits the growth by assumption. A lack of deposition by the precursor alone, or a window's upper end, is therefore no sign that it's stable. In the other limit, if its carbon can also become graphite with no barrier, which may be too easy, the precursor alone first goes on depositing at 125 °C in rev-vdW-DF2. Only bare C atoms and chains become graphite, so any other fragments can jam the face, and delay that by over 100 K. Near or below the simulated amounts of C* and O*, DFT's layers rebuild the face or react, so their saturation is unsure, and a real face may go on reacting.", "rev-vdW-DF2": 398.0, "r²SCAN+rVV10": 423.0, "optB88-vdW": 423.0, "RPBE": 398.0}], "agreement": {"margin": 25.0, "all methods but RPBE": {"on_each_member's_sign": {"agree": 3, "disagree": 0}, "on_each_pair's_order": {"agree": 0, "disagree": 0, "too_close_to_tell": 3}}, "all methods": {"on_each_member's_sign": {"agree": 3, "disagree": 0}, "on_each_pair's_order": {"agree": 0, "disagree": 0, "too_close_to_tell": 3}}, "r²SCAN+rVV10 against rev-vdW-DF2": {"on_each_member's_sign": {"agree": 3, "disagree": 0}, "on_each_pair's_order": {"agree": 0, "disagree": 0, "too_close_to_tell": 3}, "mean_difference": 33.3, "mean_absolute_difference_as_percent_of_the_mean_size": 8.2, "mean_absolute_difference_in_changes_between_members_as_percent_of_their_mean_size": null}, "optB88-vdW against rev-vdW-DF2": {"on_each_member's_sign": {"agree": 3, "disagree": 0}, "on_each_pair's_order": {"agree": 0, "disagree": 0, "too_close_to_tell": 3}, "mean_difference": 25.0, "mean_absolute_difference_as_percent_of_the_mean_size": 6.2, "mean_absolute_difference_in_changes_between_members_as_percent_of_their_mean_size": null}, "RPBE against rev-vdW-DF2": {"on_each_member's_sign": {"agree": 3, "disagree": 0}, "on_each_pair's_order": {"agree": 0, "disagree": 0, "too_close_to_tell": 3}, "mean_difference": 0.0, "mean_absolute_difference_as_percent_of_the_mean_size": 0.0, "mean_absolute_difference_in_changes_between_members_as_percent_of_their_mean_size": null}}}, {"quantity": "the width of the film's window of self-limited growth up to 400 °C, in K (25 for each temperature in it)", "methods_and_checks": ["Our own mean-field simulations of thermal ALD on one face of the film, every 25 °C from 50 to 650 °C, with rate constants from plane-wave DFT: rev-vdW-DF2's structures and vibrations, and each functional's single points. Doses are 10 Pa of the precursor for 2 s and 100 Pa of each co-reactant for 10 s. optB88-vdW is close kin to rev-vdW-DF2, and RPBE has no dispersion, which can give a molecule a false barrier to landing. The model has only the film's own surface and buries free carbon only where a quantity says so, so it can miss the decomposition that ends a real window. It assumes that by-products never return, so that an uphill cycle can run, that a dose of Si or B limits itself, and that just one layer of a compound film can react in a cycle, and mixes freely. It also assumes that H and a co-reactant's own species don't crowd the precursor's, though in DFT's layers they do. Many windows rest on that, so a note gives rev-vdW-DF2's value with shared crowding where it differs. Each cycle has its own list of steps, whose choice can change a carbon-bearing precursor's growth hundreds of times, and decide whether there is any. A full layer can jam, since a step's products need their whole size in it, which can give a false lack of growth. Growth counts as the film's where it's near its composition, the precursor doesn't go on depositing with its residues, and no one foreign solid stays favoured, with over one atom a nm² of its foreign elements on the face, through all the doses (in unlimited growth, the precursor's) of the last cycle, or of most of the last ones where they swing. One usually is after some dose, so a real film may be impure. Growth doesn't count as self-limited where a longer dose of the precursor, or of a co-reactant with Al or Zn, was found to raise the deposit steeply, to several layers. All four functionals put every checked deposition from a halide, a carbonyl or RuO4 too far uphill, by about half of its enthalpy's mean size, so a lack of growth, or etching, may be false even where they agree. This model missed our pass mark against published processes (70% of each outcome right, and temperatures within 50 K, better than guessing their median and 75% in order). So did an earlier version, whose cases guided its changes. It ran at its own doses, on flat faces, and is fitted to no case, but wasn't built blind to any. Growth counted, self-limited or not, at any temperature that the paper tried, unless one foreign solid stayed favoured. The figures are rev-vdW-DF2's. Its new cases are too few for a pass. Of 6 processes that grew the metal, it grew it in 3, but all of those are just old cases with one more dose. In 6 that grew an oxide or a nitride, it grew no metal, but nothing else either. For 7 precursors, its temperatures of decomposition were a mean 219 K from the published ones (42% of the absolute temperature; +162 K with its sign), or 120 K (23%; +40 K) if their carbon can become graphite, against 85 K for guessing their median. Many of the published ones are only upper bounds, and one is disputed. On the old cases, which are no test of the changes, it grew the metal in 19 of the 24 that did (RPBE in 4, and rev-vdW-DF2 in 2 if every adsorbate crowds every other), and wrongly in 3 of the 11 that didn't. It was off by 78 K (16%; +58 K) in 18 lowest reported temperatures of growth, against 47 K for guessing, and by 267 K (50%; +255 K) in 8 of decomposition, or 126 K (24%; +37 K) with graphite, against 86 K. Temperatures outside 50 to 650 °C count as those ends, and without graphite 9 of the 15 precursors didn't decompose below 650 °C. Most of the processes that grew the metal burn the ligands of Ru, Rh or Ir, and none confirms the model's growth from a chloride, or of a silicide or an aluminide. The model also missed our pass mark on published processes for Co, Cu, Ni, Pt, W and four nitrides, with no silicide or aluminide among them. They were listed beforehand, but the model was then changed after runs on closely related cycles, and a few weren't calculated. In rev-vdW-DF2 it grew the metal in 13 of 15 that did (7 if every adsorbate crowds every other, and 4 in RPBE), though two of those were only a Cu precursor's own decomposition. The count stayed at 13 until more of nitrogen's steps were added, which made it 14, but that came after these results had been seen, so the gain is no test. It grew the metal in just 2 of 12 more that had been set aside as poorer tests. It grew a conducting nitride in 2 of 10 that did, and only from 450 °C. Of 28 that gave an oxide, another nitride or nothing, it wrongly grew the conductor in 11 (4 with that crowding), and nothing in 14. With O₂ or O₃ as the only co-reactant, all 12 processes of Co, Cu, Ni and W really gave oxides, but it gave the metal in 7. It was off by a mean 122 K (23% of the absolute temperature; +89 K with its sign) in 11 lowest reported temperatures of growth, most of all on the nitrides, against 79 K for guessing their median. In 11 temperatures of decomposition, many only bounds and none on Cu or Ni, it was off by 264 K (51%; +264 K), or 135 K (26%; +84 K) with graphite, against 66 K. Those figures count as 650 °C the 2 that didn't grow below that, and the 7 that didn't decompose (1 with graphite)."], "members": [{"member": "Rh(100)", "note": "The precursor's own deposition leaves 100 K of rev-vdW-DF2's window if its carbon can also become graphite with no barrier. At 225 °C rev-vdW-DF2 favours solid C after Rh(acac)(CO)2, by 0.73 eV an atom; and RhO2 after O2, by 0.50 eV an atom. The model keeps such atoms on top, for another dose to remove, so a real film may be less pure, or that solid. The precursor's carbon has no sink in the model's main runs, so any that stays shuts the face, and limits the growth by assumption. A lack of deposition by the precursor alone, or a window's upper end, is therefore no sign that it's stable. In the other limit, if its carbon can also become graphite with no barrier, which may be too easy, the precursor alone first goes on depositing at 125 °C in rev-vdW-DF2. Only bare C atoms and chains become graphite, so any other fragments can jam the face, and delay that by over 100 K. RhO2 leaves as fast as its vapour pressure in the model allows at 350 to 425 °C in RPBE. That rate is an upper bound, and the pressure can be several powers of ten off, so any etching, onset or end of growth there is unsure. At 75 °C in optB88-vdW the cycles don't settle, but swing, and their mean is given. Such swings need the model's uniform layer, and may not be real. Up to 400 °C the film is etched as RhO2 in only some functionals (400 °C in RPBE), so that may be their error. At 400 °C that gas's vapour pressure is about 1e-16 Pa in rev-vdW-DF2, 1e-21 Pa in r²SCAN+rVV10, 1e-17 Pa in optB88-vdW and 1e-4 Pa in RPBE. Near or below the simulated amounts of C* and O*, DFT's layers rebuild the face or react, so their saturation is unsure, and a real face may go on reacting.", "rev-vdW-DF2": 375.0, "r²SCAN+rVV10": 350.0, "optB88-vdW": 350.0, "RPBE": 325.0}, {"member": "Rh(111)", "note": "With shared crowding, 100 K. The precursor's own deposition leaves 50 K of rev-vdW-DF2's window if its carbon can also become graphite with no barrier. The model keeps such atoms on top, for another dose to remove, so a real film may be less pure, or that solid. The precursor's carbon has no sink in the model's main runs, so any that stays shuts the face, and limits the growth by assumption. A lack of deposition by the precursor alone, or a window's upper end, is therefore no sign that it's stable. In the other limit, if its carbon can also become graphite with no barrier, which may be too easy, the precursor alone first goes on depositing at 150 °C in rev-vdW-DF2. Only bare C atoms and chains become graphite, so any other fragments can jam the face, and delay that by over 100 K. RhO2 leaves as fast as its vapour pressure in the model allows at 350 to 400 °C in RPBE. That rate is an upper bound, and the pressure can be several powers of ten off, so any etching, onset or end of growth there is unsure. Up to 400 °C the film is etched as RhO2 in only some functionals (400 °C in RPBE), so that may be their error. At 400 °C that gas's vapour pressure is about 1e-16 Pa in rev-vdW-DF2, 1e-21 Pa in r²SCAN+rVV10, 1e-17 Pa in optB88-vdW and 1e-4 Pa in RPBE.", "optB88-vdW": 150.0, "RPBE": 175.0}, {"member": "Rh(211)", "note": "With shared crowding, 300 K. The precursor's own deposition leaves 50 K of rev-vdW-DF2's window if its carbon can also become graphite with no barrier. The model keeps such atoms on top, for another dose to remove, so a real film may be less pure, or that solid. In the model all sites are alike, and each fragment and top has the best place that was found, so on this face every site can act as the step's edge, and the terraces have no paths of their own. As the precursor lands, a ligand already lets go of much of its hold on the metal, so its binding includes that, and its first barriers aren't those of the whole molecule. Whether a search finds such a form is partly chance, and can make similar precursors' binding differ by over 2 eV. The precursor's carbon has no sink in the model's main runs, so any that stays shuts the face, and limits the growth by assumption. A lack of deposition by the precursor alone, or a window's upper end, is therefore no sign that it's stable. In the other limit, if its carbon can also become graphite with no barrier, which may be too easy, the precursor alone first goes on depositing at 125 °C in rev-vdW-DF2. Only bare C atoms and chains become graphite, so any other fragments can jam the face, and delay that by over 100 K. RhO2 leaves as fast as its vapour pressure in the model allows at 350 to 425 °C in RPBE. That rate is an upper bound, and the pressure can be several powers of ten off, so any etching, onset or end of growth there is unsure. At 125 °C in r²SCAN+rVV10; 50 °C in RPBE the cycles don't settle, but swing, and their mean is given. Such swings need the model's uniform layer, and may not be real. Near or below the simulated amounts of C* and O*, DFT's layers rebuild the face or react, so their saturation is unsure, and a real face may go on reacting.", "rev-vdW-DF2": 350.0, "r²SCAN+rVV10": 325.0, "optB88-vdW": 350.0, "RPBE": 300.0}]}]}